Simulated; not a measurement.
{"film": "amorphous Sn–Zn oxide (Sn:Zn = 2:1)", "defect": "an oxygen vacancy", "series": "Oxygen vacancies in amorphous Sn–Zn oxide (Sn:Zn = 2:1), from site to site", "method": "Plane-wave PAW DFT in our DFT code, at the one k-point (¼, ¼, ¼) and at the film's own fixed lattice. r²SCAN found the structures, with the middle of a smooth cutoff at 330 eV in the searches and then at 540 eV. HSE06, DD-PBE0 and HISS are single points at those structures, at 510 eV. DD-PBE0 has 1/ε∞ = 0.261 of exact exchange, by the film's calculated ε∞, and HISS is a double range-separated hybrid. An even number of electrons was relaxed without spin, and then tested for a lower magnetic state in r²SCAN, but in the hybrids only at saddles with a narrow gap. \"HSE06, relaxed\" is no single point, but has each structure converged again in HSE06. At each charge DFT relaxed starting structures about the site, and for a full shell that stayed there a learned potential proposed more. The lowest form at the site was taken, which needn't be the lowest in the cell. Where hops were searched, it then settled, step by step, into any lower minimum that it reaches with its electrons kept, either over less than 0.2 eV or, if that minimum is no hop away, by a way no higher than its lowest hop. Values are for the settled form unless they say otherwise. A vacancy lies at that O site of the perfect film which is left over when all O are matched to those by the least movement, so it can move while trapped electrons stay on some of the same metals. An ionised one often settles at another site, and its main level then includes that move. Annealing, which wasn't done, would let an ionised one find lower sites and the glass close up further about it, and so raise its levels. Where no other start held two electrons, some moved metals or an O by 1 to 3 Å to make room for them, and how fast such a form arises is unknown. A hop moves an O or H by over 1.5 Å to another site, or changes what an H is bonded to. It keeps any trapped electrons at every minimum and saddle on its way, and in r²SCAN has a barrier back of at least 0.15 eV. Its barrier is r²SCAN's highest saddle over the start, with no zero-point energy or correction for images. Where it has several, those within 0.1 eV of that one were tested too, and some lower ones, as where its prefactor is large. Its rate adds the waiting time over any of them that lengthens the wait by a quarter or more in some method. An untested one may still be the slowest. A rate is along that one way, and counts no time in any minimum but the start. A hop's end may fall further. A single hop may be undone, so these aren't the activation energies of diffusion. Climbing-image nudged elastic bands (NEBs) ran towards the likeliest neighbouring minima. A saddle was sought at each hump, and any that converged was relaxed down both sides, until saddles, or NEBs with no hump, joined the two ends, or a few rounds had run. The lowest hops found are given, with each sort of end in turn. Rates are from harmonic transition-state theory with quantum modes and no thermal expansion, times Skodje and Truhlar's tunnelling factor for a parabolic barrier. A prefactor is one saddle's rate divided by exp(−barrier/kT), so it includes the zero-point energy, which the barrier leaves out. Every method's rate has r²SCAN's prefactor, in which any other mode within 15 cm⁻¹ of zero counts as 15. The modes are the whole cell's, at the lower cutoff. Structures and charges are r²SCAN's. A metal counts as bonded to O and to H within 2.6 and 2.35 Å for Sn and 2.5 and 2.25 Å for Zn. A bond to O is broken or made if it passes that by 0.15 Å on both sides. Coordinates are in Å from the O, the vacant site, the H or the middle of two H.", "film's_making": "The film is modelled by 6 cubic and periodic cells of 152 atoms, with no surface and no hydrogen of their own. They're fully oxidised (Sn at +4, Zn at +2), so no cation dopes them, and they have no carriers. A learned potential cooled each from a melt, at 30 K/ps from 1,900 to 700 K, at no pressure. Its cations began mixed at random, and cells so small can't show whether they would separate. r²SCAN relaxed the cells to zero pressure, though a cube keeps a shear stress, mostly of 1 to 2 GPa, and aged them: it put a vacancy (neutral, and +2) or a proton at each O, or a hydride beside each metal atom, relaxed, undid that and relaxed again, and kept forms that were over 0.04 eV lower with no O–O or metal–metal bond. A wider search can still find lower ones. A sputtered or ALD film isn't made so, and its structure may differ.", "known_errors": "A random sample of defects was repeated, across some tens of amorphous oxides of In or Sn with various other cations. At the same structures, 55 r²SCAN barriers differed in VASP by 0.04 eV (root mean square; 5% of their mean). Against the RPA at the same structures, 227 barriers differed by 14% of their mean in r²SCAN, 8% in HSE06, 7% in DD-PBE0 and 18% in HISS (root mean squares). On average r²SCAN's were 7% lower, and HISS's 7% higher. The following tests are of the same methods in amorphous In–Ga–Zn oxides, and not in this film. At 34 sites r²SCAN's search was repeated with twice the effort and another seed. Of their 50 lowest barriers, 37 stayed within 0.05 eV. The rest moved by a median of 24%, and three several-fold, mostly as the defect began in another form. At the full cutoff and with opposite finite differences, 12 hops' r²SCAN prefactors moved by 0.08 of a decade (root mean square; 20%), but the harmonic approximation itself wasn't tested. Converged again in cells eight times as large, in r²SCAN at the lower cutoff, 61 barriers moved by 0.10 eV (root mean square; 12% of their mean), and most where the defect rearranges the film widely. Nine more had saddles whose filled level lay over r²SCAN's conduction edge or within 0.3 eV of it, and at least four of those ionised. Even with their electrons kept at the defect, the nine fell by 25% on average (17% in HSE06 at those structures), and two by over 75%. ", "lab_check": "Nothing that this method gives for defects in this film has been checked against measurements. Against six measured amorphous oxides with Sn or Mg, HSE06's gaps were on average 31% too narrow, and HISS's and DD-PBE0's 12 and 15% off (root mean squares). What follows is of the same method in oxides of In, Ga and Zn alone. We found no measured barrier or rate that is known to be this defect's, so these values are unchecked. Models of films' anneals and transistors' drift that were built on like calculations have missed their tests against measurements.", "cell": {"atoms": "Sn38 Zn19 O95", "side_Å": 12.41, "film's_density_g/cm³": 6.33}, "site": "cell 3, site 63 (SnZn2), an O that was chosen at random, apart from its cell's others", "charges": [{"charge": "+2", "start": {"vacant_O_site_in_the_perfect_film": {"its_metals_(and_how_many_O_each_has)": "Zn at 1.90 Å (4 O), Sn at 1.99 Å (5 O), Zn at 2.04 Å (4 O)", "Bader_charge_e": -1.27, "electron's_potential_energy_over_the_mean_at_O_eV": 0.08}}, "search": "13 relaxations at neighbouring places, 33 NEBs and 34 saddles", "hops": [{"hop": "the vacancy moves", "saddles_on_the_way": 3, "at_the_highest": "a rearrangement on the way", "film's_change": {"furthest_move": "O by 1.74 Å", "move_over_0.5_Å": "13 O, 3 Sn and 3 Zn", "bonds_broken": "9 Sn–O and 2 Zn–O", "bonds_made": "11 Sn–O and 5 Zn–O"}, "saddle": {"its_unstable_mode_moves_most": "O", "moving_O's_metals": "Sn at 1.99 Å (6 O), Zn at 2.19 Å (5 O), Zn at 2.22 Å (4 O), Sn at 2.58 Å (6 O)", "atoms_within_3.5_Å_of_the_moving_O_xyz": "O 0.00 0.00 0.00; Sn 0.50 -0.03 1.93; Zn 1.51 0.98 -1.26; Zn -1.78 -1.28 0.37; Sn 1.16 -2.16 -0.80; O -0.87 -2.35 -0.97; O -0.69 -1.74 1.98; O 1.55 -0.78 -2.19; Zn -2.20 1.81 -0.38; O 0.87 1.92 2.21; O 2.95 0.99 0.31; O -1.36 0.54 2.94; O 1.49 2.91 -0.50; O 1.99 -1.22 2.52", "imaginary_wavenumber_cm⁻¹": 117}, "end": {"metals_about_the_emptied_site": "Sn3Zn"}, "end_over_the_start_eV": {"r²SCAN": 0.23, "HSE06": 0.42, "DD-PBE0": 0.45, "HISS": 0.81, "HSE06, relaxed": 0.37}, "barrier_eV": {"r²SCAN": 1.12, "HSE06": 1.36, "DD-PBE0": 1.39, "HISS": 1.85, "HSE06, relaxed": 1.35}, "barrier's_range_across_methods": {"eV": 0.73, "percent_of_their_mean": 51}, "repeats": [{"method": "Exact exchange with RPA correlation in our DFT code, on r²SCAN's orbitals, with a screening cutoff of 200 eV and at the same k-point and structures. The program warns of so coarse a mesh, but in one InGaZnO₄ cell a 2×2×2 one moved a level and two barriers by under 0.01 eV (about 1% of a barrier).", "barrier_eV": 1.24}], "zero-point_change_eV": -0.14, "other_saddles_that_slow_it": [{"over_r²SCAN's_highest_eV": {"r²SCAN": -0.1, "HSE06": -0.15, "DD-PBE0": -0.17, "HISS": -0.33}, "imaginary_wavenumber_cm⁻¹": 95, "zero-point_change_eV": -0.08, "prefactor_THz": {"100 °C": 240.0, "250 °C": 180.0, "400 °C": 160.0}}], "rates": {"100 °C": {"prefactor_THz": 9400.0, "log10_of_the_rate_per_second": {"r²SCAN": 0.4, "HSE06": -2.5, "DD-PBE0": -2.9, "HISS": -9.0, "HSE06, relaxed": -2.4}, "range_in_decades": 9.4}, "250 °C": {"prefactor_THz": 5700.0, "log10_of_the_rate_per_second": {"r²SCAN": 4.3, "HSE06": 2.4, "DD-PBE0": 2.1, "HISS": -2.1, "HSE06, relaxed": 2.4}, "range_in_decades": 6.4}, "400 °C": {"prefactor_THz": 4600.0, "log10_of_the_rate_per_second": {"r²SCAN": 6.5, "HSE06": 5.0, "DD-PBE0": 4.8, "HISS": 1.8, "HSE06, relaxed": 5.0}, "range_in_decades": 4.7}}, "notes": ["Its prefactor is unusually large, as the modes are much softer at the saddle. The harmonic rate may be too high.", "Its rates count the other saddle given too, while the barrier and the prefactor beside them are those of r²SCAN's highest alone. A height over it is from single points at both saddles, as the search left them, with spin tested only at a narrow gap. Relaxed HSE06 takes HSE06's."]}, {"hop": "the vacancy moves", "saddles_on_the_way": 5, "film's_change": {"furthest_move": "O by 1.66 Å", "move_over_0.5_Å": "13 O, 2 Zn and 4 Sn", "bonds_broken": "8 Sn–O and 4 Zn–O", "bonds_made": "11 Sn–O and 6 Zn–O"}, "saddle": {"its_unstable_mode_moves_most": "O", "moving_O's_metals": "Zn at 1.95 Å (4 O), Sn at 1.96 Å (5 O), Sn at 2.21 Å (6 O)", "atoms_within_3.5_Å_of_the_moving_O_xyz": "O 0.00 0.00 0.00; Zn 0.68 1.03 -1.51; Sn -0.50 0.20 1.88; Sn 0.48 -2.04 -0.70; O 1.01 -0.82 -2.23; O -1.12 -1.64 1.80; O -1.56 -2.20 -0.90; O 2.16 -1.83 0.34; O 0.78 2.82 -0.40; O 0.07 2.03 2.27; Zn -2.69 -1.99 0.69; O 2.97 1.40 1.09", "imaginary_wavenumber_cm⁻¹": 50}, "end": {"metals_about_the_emptied_site": "Sn2"}, "end_over_the_start_eV": {"r²SCAN": -0.26, "HSE06": -0.05, "DD-PBE0": -0.02, "HISS": 0.21, "HSE06, relaxed": -0.06}, "barrier_eV": {"r²SCAN": 1.29, "HSE06": 1.34, "DD-PBE0": 1.35, "HISS": 1.36, "HSE06, relaxed": 1.33}, "barrier's_range_across_methods": {"eV": 0.07, "percent_of_their_mean": 5}, "zero-point_change_eV": -0.03, "rates": {"100 °C": {"prefactor_THz": 83.0, "log10_of_the_rate_per_second": {"r²SCAN": -3.5, "HSE06": -4.2, "DD-PBE0": -4.3, "HISS": -4.4, "HSE06, relaxed": -4.1}, "range_in_decades": 0.9}, "250 °C": {"prefactor_THz": 85.0, "log10_of_the_rate_per_second": {"r²SCAN": 1.5, "HSE06": 1.0, "DD-PBE0": 1.0, "HISS": 0.8, "HSE06, relaxed": 1.1}, "range_in_decades": 0.7}, "400 °C": {"prefactor_THz": 86.0, "log10_of_the_rate_per_second": {"r²SCAN": 4.3, "HSE06": 3.9, "DD-PBE0": 3.8, "HISS": 3.8, "HSE06, relaxed": 3.9}, "range_in_decades": 0.5}}}, {"hop": "the vacancy moves", "saddles_on_the_way": 7, "film's_change": {"furthest_move": "O by 3.06 Å", "move_over_0.5_Å": "16 O, 4 Sn and 4 Zn", "bonds_broken": "9 Sn–O and 6 Zn–O", "bonds_made": "12 Sn–O and 7 Zn–O"}, "saddle": {"its_unstable_mode_moves_most": "O", "moving_O's_metals": "Sn at 1.95 Å (6 O), Zn at 1.96 Å (4 O), Sn at 2.50 Å (6 O)", "atoms_within_3.5_Å_of_the_moving_O_xyz": "O 0.00 0.00 0.00; Sn 0.91 0.68 1.58; Zn -1.52 -1.21 0.22; O -0.45 -2.16 -1.17; Sn 1.57 -1.70 -0.95; O 2.49 1.13 0.30; Zn 1.85 1.56 -1.57; O 1.74 -0.26 -2.32; Zn -1.94 2.12 -0.54; O -0.97 0.77 2.68; O 1.60 -1.12 2.31; O -3.04 -0.65 1.24; O 1.14 2.56 2.10", "imaginary_wavenumber_cm⁻¹": 142}, "end": {"metals_about_the_emptied_site": "Sn2Zn"}, "end_over_the_start_eV": {"r²SCAN": -0.33, "HSE06": -0.09, "DD-PBE0": -0.05, "HISS": 0.37, "HSE06, relaxed": -0.1}, "barrier_eV": {"r²SCAN": 1.44, "HSE06": 1.7, "DD-PBE0": 1.74, "HISS": 2.25, "HSE06, relaxed": 1.69}, "barrier's_range_across_methods": {"eV": 0.8, "percent_of_their_mean": 46}, "zero-point_change_eV": -0.16, "rates": {"100 °C": {"prefactor_THz": 36000.0, "log10_of_the_rate_per_second": {"r²SCAN": -2.9, "HSE06": -6.4, "DD-PBE0": -6.9, "HISS": -13.8, "HSE06, relaxed": -6.2}, "range_in_decades": 10.9}, "250 °C": {"prefactor_THz": 20000.0, "log10_of_the_rate_per_second": {"r²SCAN": 2.4, "HSE06": -0.1, "DD-PBE0": -0.4, "HISS": -5.3, "HSE06, relaxed": 0.1}, "range_in_decades": 7.7}, "400 °C": {"prefactor_THz": 16000.0, "log10_of_the_rate_per_second": {"r²SCAN": 5.4, "HSE06": 3.5, "DD-PBE0": 3.2, "HISS": -0.6, "HSE06, relaxed": 3.6}, "range_in_decades": 6.0}}, "notes": ["Its prefactor is unusually large, as the modes are much softer at the saddle. The harmonic rate may be too high, or another of its saddles may limit it."]}]}, {"charge": "0", "start": {"vacant_O_site_in_the_perfect_film": {"its_metals_(and_how_many_O_each_has)": "Zn at 1.90 Å (4 O), Sn at 1.99 Å (5 O), Zn at 2.04 Å (4 O)", "Bader_charge_e": -1.27, "electron's_potential_energy_over_the_mean_at_O_eV": 0.08}, "trapped_electrons": {"in_a_bond_or_lone_pair_whose_level_is_mixed_with_r²SCAN's_highest_valence_state,_or_lies_under_it": "Sn with 4 O (and gains 0.87 e), Zn with 3 O (and gains 0.28 e)", "closest_of_those_metals": "Sn–Zn at 2.68 Å, against 3.33 in the perfect film"}}, "search": "14 relaxations at neighbouring places, 15 NEBs and 17 saddles", "ionising": "It can give electrons to the conduction band. In r²SCAN the lowest such way found has its top 1.61 eV over the start. That is only an upper bound, and has no rate, since the band lies well over its true edge at this k-point.", "hops": [{"hop": "the vacancy moves", "saddles_on_the_way": 1, "film's_change": {"furthest_move": "O by 2.61 Å", "move_over_0.5_Å": "1 O, 2 Zn and 1 Sn", "bonds_broken": "3 Sn–O and 1 Zn–O", "bonds_made": "1 Sn–O and 3 Zn–O"}, "saddle": {"its_unstable_mode_moves_most": "O", "moving_O's_metals": "Zn at 1.96 Å (3 O), Zn at 2.09 Å (4 O), Sn at 2.19 Å (5 O), Sn at 2.33 Å (5 O)", "atoms_within_3.5_Å_of_the_moving_O_xyz": "O 0.00 0.00 0.00; Zn 0.89 -0.87 -1.52; Zn -2.08 0.16 0.14; Sn 0.11 -1.43 1.66; Sn 0.20 2.28 0.40; O -1.63 1.99 0.84; O 0.89 0.17 2.61; O 1.79 -2.40 0.99; O 0.32 2.73 -1.55; O 2.01 0.29 -2.55; O -2.76 0.86 -1.54; O 1.11 -2.73 -1.79", "imaginary_wavenumber_cm⁻¹": 240}, "end": {"trapped_electrons": {"of_the_highest_filled_level": "Sn with 4 O has 22% (and gains 0.79 e), Sn with 5 O has 9% (and gains 0.34 e)", "closest_of_those_metals": "Sn–Sn at 2.82 Å, against 3.05 in the perfect film"}, "metals_about_the_emptied_site": "Sn2Zn"}, "end_over_the_start_eV": {"r²SCAN": 0.45, "HSE06": 0.53, "DD-PBE0": 0.56, "HISS": 0.76}, "barrier_eV": {"r²SCAN": 1.6, "HSE06": 1.9, "DD-PBE0": 2.0, "HISS": 2.53, "HSE06, relaxed": 1.9}, "barrier's_range_across_methods": {"eV": 0.93, "percent_of_their_mean": 47}, "repeats": [{"method": "Exact exchange with RPA correlation in our DFT code, on r²SCAN's orbitals, with a screening cutoff of 200 eV and at the same k-point and structures. The program warns of so coarse a mesh, but in one InGaZnO₄ cell a 2×2×2 one moved a level and two barriers by under 0.01 eV (about 1% of a barrier).", "barrier_eV": 1.91}], "zero-point_change_eV": -0.12, "rates": {"100 °C": {"prefactor_THz": 4000.0, "log10_of_the_rate_per_second": {"HSE06": -10.1, "DD-PBE0": -11.4, "HISS": -18.5, "HSE06, relaxed": -10.0}, "range_in_decades": 8.5}, "250 °C": {"prefactor_THz": 2500.0, "log10_of_the_rate_per_second": {"HSE06": -2.9, "DD-PBE0": -3.9, "HISS": -8.9, "HSE06, relaxed": -2.9}, "range_in_decades": 6.1}, "400 °C": {"prefactor_THz": 2100.0, "log10_of_the_rate_per_second": {"HSE06": 1.1, "DD-PBE0": 0.3, "HISS": -3.6, "HSE06, relaxed": 1.1}, "range_in_decades": 4.7}}, "notes": ["At the saddle, in r²SCAN, the highest filled level lies over the conduction edge or within 0.3 eV of it, so in a larger cell the band may take its electrons.", "At the saddle, in HISS, two electrons are unpaired, though the structure was found without spin.", "At the end, relaxing in HSE06 led to another structure, with a move of 0.8 Å, so that has no value.", "Its prefactor is unusually large, as the modes are much softer at the saddle. The harmonic rate may be too high."]}], "notes": ["The search went on past any minimum in which its electrons stayed on the same two metals, or in the same lone pair of a Sn, Sb or Ge, and counted that as its own site."]}], "note_on_the_runs": "A run of rough relaxations has up to four, with the time of all and the steps of the longest.", "run_times": ["rough r²SCAN relaxations of a search, in our DFT code, 8 runs (151 atoms): 158 to 1,096 s each on 4 vCPUs (AMD EPYC, AMD EPYC 9755, Intel Xeon).", "rough r²SCAN bands, with their saddles and descents, in our DFT code, 48 runs (151 atoms): 185 to 4,387 s each on 4 vCPUs (AMD EPYC, AMD EPYC 9755, Intel Xeon).", "r²SCAN saddle search and single point, in our DFT code, 5 runs (151 atoms): 228 to 376 s each on 8 vCPUs (AMD EPYC, Intel Xeon).", "single points in HSE06, DD-PBE0, HISS, with the search for lower states, in our DFT code, 8 runs (151 atoms): 34 to 203 s each on one H100.", "HSE06 saddle search and single point, in our DFT code, 4 runs (151 atoms): 27 to 58 s each on one H100.", "r²SCAN relaxation and single point, in our DFT code, 4 runs (151 atoms): 140 to 238 s each on 8 vCPUs (AMD EPYC).", "HSE06 relaxation and single point, in our DFT code, 4 runs (151 atoms): 20 to 48 s each on one H100.", "the whole cell's rough r²SCAN force constants, by finite differences, in our DFT code, 11 runs (151 atoms): 124 to 159 s each on one H100.", "single point with r²SCAN, then the RPA, in our DFT code, 4 runs (151 atoms): 72 to 76 s each on one H100.", "single points in r²SCAN, HSE06, DD-PBE0, HISS, with the search for lower states, in our DFT code, 7 runs (151 atoms): 36 to 51 s each on one H100."]}